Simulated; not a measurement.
{"material": "F-43m TaRuSb(110) on Fd-3m Si(110)", "family": "junctions of semiconductors and insulators", "design": {"substrate": "Si", "film": "TaRuSb", "fit": 1}, "method": "One abrupt interface between two stoichiometric slabs in vacuum, at 0 K, with the film strained to the substrate. Indices are on the axes of each space group's standard setting. Each crystal was relaxed beforehand in r²SCAN+rVV10 in VASP. The learned potential PET-MAD ranked its faces and endings, and with D3 chose the arrangement, and but for magnetic metals and some other magnets set the film's thinning and inner displacements and each slab's far face, which DFT holds as they are. r²SCAN+rVV10 in our DFT code (PAW, 480 eV, dipole correction) relaxed up to 6 Å on each side of the interface, and the same atoms of each slab alone, for up to three pairs of endings. The values are those of the pair with the highest work of separation less the cost of its two cuts, which is the potential's less what the bare slabs gain in DFT. Band edges are those of the unstrained bulk crystals in HSE06, plus any spin–orbit shift from r²SCAN in VASP, lined up by the atoms' potentials in each slab's middle, and followed to the interface along any field there.", "check_against_measurements": {"summary": "The valence offsets were compared with published measurements on 103 pairs, whatever face was measured, and the conduction offsets on 40, many of them derived from measured gaps. They were 0.91 and 0.93 eV off (root mean square). Half of the valence offsets were within 0.38 eV, but 19 missed by over 1 eV, and the worst by 3.9 eV. Sorted afterwards, those with a face that is said to be made neutral by a partly filled plane, or with a warning of a field, did no better than predicting no change, and those with a gap of over 6 eV were about 1.2 eV off. The work and the dipole are unchecked. About a fifth of the library was added after this comparison: most of its magnets, ordered alloys and semimetals, every crystal of over 24 atoms, and those with Pr, Nd or a noble gas.", "properties": {"valence offset": {"bar": "missed, with a mean error in a change of 0.92 eV, against a bar of 0.35 and 1.76 for predicting no change", "least_change_taken_as_resolved": "0.95 eV"}, "conduction offset": {"bar": "missed, with a mean error in a change of 0.70 eV, against a bar of 0.35 and 1.42 for predicting no change", "least_change_taken_as_resolved": "0.95 eV"}}}, "known_limit": "Our DFT code often warns that a k-mesh, which is shifted off Γ, lacks the crystal's symmetry. For 107 bulk crystals with that warning, the HSE06 gaps were within 0.1 eV of VASP's. Its effect on the slabs is untested.", "warnings": ["Nothing tests how far the two crystals would react in time, or whether this interface could be grown. Other faces, endings or oxygen contents can give very different values."], "caution": "Some of these results are doubtful; see the notes after them.", "substrate": {"formula": "Si", "space_group": "Fd-3m", "lattice_lengths_A": [5.431, 5.431, 5.431], "face": "(110)", "cells_in_the_ending": 1, "outer_planes_before_relaxing": "Si₂, Si₂ at 1.9 Å", "hse06_gap_eV": 1.12, "r2scan_rvv10_gap_without_spin_orbit_coupling_eV": 0.72, "spin_orbit_coupling_included": false, "bare_ionisation_energy_eV": 5.53, "bare_electron_affinity_eV": 4.41}, "film": {"formula": "TaRuSb", "space_group": "F-43m", "lattice_lengths_A": [6.141, 6.141, 6.141], "face": "(110)", "cells_in_the_ending": 1, "outer_planes_before_relaxing": "TaRuSb, TaRuSb at 2.2 Å", "on_the_relaxed_bare_face": "each element's outermost atom lies at a depth of 0.0 Å for Sb, 0.3 Å for Ru and 0.4 Å for Ta", "note": "The lattice lengths are the unstrained crystal's, and the bare levels the strained film's.", "hse06_gap_eV": 1.25, "r2scan_rvv10_gap_without_spin_orbit_coupling_eV": 0.86, "spin_orbit_coupling_included": true, "bare_ionisation_energy_eV": 4.82, "bare_electron_affinity_eV": 3.58}, "fit": "3 cells of TaRuSb(110) on 4 of Si(110), with [1-1-2] along [1-10], in 83.4 Å² and 203 atoms; the film is strained by +2.1% and +2.1% in the plane and −2.1% along its normal", "values": {"valence_offset_eV": -0.35, "conduction_offset_eV": -0.22, "work_of_separation_J_per_m2": 2.71, "shortest_distance_across_A": 2.48, "interface_dipole_eV": -1.05, "alignment": "staggered (type II), with the lower conduction edge in TaRuSb and the higher valence edge in Si"}, "standard_errors": {}, "definitions": {"valence_offset_eV": "The film's valence edge less the substrate's.", "conduction_offset_eV": "The film's conduction edge less the substrate's.", "work_of_separation_J_per_m2": "The energy to part the interface into two relaxed slabs, with the film still strained.", "shortest_distance_across_A": "The shortest distance between an atom of the substrate and one of the film.", "interface_dipole_eV": "How far joining raises the film's levels against the substrate's, from where a common vacuum level puts them."}, "search": ["the learned potential PET-MAD, with D3's dispersion, relaxed 32 placings, and has a work of separation of 2.82 J/m² for this one", "Si ends, before relaxing and in one cell of its face, in Si₂, Si₂ at 1.9 Å", "TaRuSb ends, before relaxing and in one cell of its face, in TaRuSb, TaRuSb at 2.2 Å", "the far face of Si, away from the interface, is capped with hydrogen, which the count of atoms includes"], "other_endings": [], "bonding": "shortest distance across 2.48 Å (Ru–Si, the film's atom first); contacts within 1.17 times their covalent radii and 0.7 Å of both atoms' shortest: Ru–Si 8.4 per nm² at 2.48–2.69 Å, Ta–Si 8.4 per nm² at 2.54–2.82 Å, Sb–Si 4.8 per nm² at 2.65–2.89 Å", "structure": {"cell_A": [[7.681, 0.0, 0.0], [0.0, 10.862, 0.0], [0.0, 0.0, 60.48]], "symbols": "Si Si Si Si Si Si Si Si Si Si Si Si Si Si Si Si Si Si Si Si Si Si Si Si H H Si Si Si Si Si Si Si Si Si Si Si Si Si Si Si Si Si Si Si Si Si Si Si Si H H Si Si Si Si Si Si Si Si Si Si Si Si Si Si Si Si Si Si Si Si Si Si Si Si H H Si Si Si Si Si Si Si Si Si Si Si Si Si Si Si Si Si Si Si Si Si Si Si Si H H Ta Ru Sb Ta Ru Sb Ta Ru Sb Ta Ru Sb Ta Ru Sb Ta Ru Sb Ta Ru Sb Ta Ru Sb Ta Ru Sb Ta Ru Sb Ta Ru Sb Ta Ru Sb Ta Ru Sb Ta Ru Sb Ta Ru Sb Ta Ru Sb Ta Ru Sb Ta Ru Sb Ta Ru Sb Ta Ru Sb Ta Ru Sb Ta Ru Sb Ta Ru Sb Ta Ru Sb Ta Ru Sb Ta Ru Sb Ta Ru Sb Ta Ru Sb Ta Ru Sb Ta Ru Sb Ta Ru Sb Ta Ru Sb Ta Ru Sb", "substrate_atoms": 104, "positions_from_the_learned_potential_A": [[0.01, 1.35, 8.62], [1.93, 0.02, 8.62], [1.93, 4.08, 10.52], [0.01, 2.72, 10.52], [0.0, 1.36, 12.43], [1.92, 0.0, 12.43], [1.92, 4.07, 14.35], [0.0, 2.72, 14.35], [0.0, 1.36, 16.27], [1.92, 0.0, 16.27], [1.92, 4.07, 18.19], [0.0, 2.72, 18.19], [0.0, 1.36, 20.11], [1.92, 0.0, 20.11], [1.92, 4.07, 22.03], [0.0, 2.72, 22.03], [0.0, 1.36, 23.95], [1.92, 0.0, 23.95], [1.9, 4.04, 25.85], [7.68, 2.68, 25.89], [7.62, 1.41, 27.88], [1.86, 10.83, 27.77], [2.02, 3.87, 29.52], [7.5, 3.04, 29.67], [0.01, 2.22, 7.4], [1.93, 10.01, 7.4], [0.01, 6.79, 8.62], [1.93, 5.45, 8.62], [1.93, 9.51, 10.52], [0.01, 8.15, 10.52], [0.0, 6.79, 12.43], [1.92, 5.44, 12.43], [1.92, 9.5, 14.35], [0.0, 8.15, 14.35], [0.0, 6.79, 16.27], [1.92, 5.43, 16.27], [1.92, 9.5, 18.19], [0.0, 8.15, 18.19], [0.0, 6.79, 20.11], [1.92, 5.43, 20.11], [1.92, 9.5, 22.03], [0.0, 8.15, 22.03], [0.0, 6.79, 23.95], [1.92, 5.43, 23.95], [1.88, 9.51, 25.84], [0.0, 8.14, 25.85], [0.04, 6.86, 27.81], [1.91, 5.43, 27.74], [2.28, 9.43, 29.62], [0.25, 8.25, 29.78], [0.01, 7.65, 7.4], [1.93, 4.58, 7.4], [3.85, 1.35, 8.62], [5.77, 0.02, 8.62], [5.77, 4.08, 10.52], [3.85, 2.72, 10.52], [3.84, 1.36, 12.43], [5.76, 0.0, 12.43], [5.76, 4.07, 14.35], [3.84, 2.72, 14.35], [3.84, 1.36, 16.27], [5.76, 0.0, 16.27], [5.76, 4.07, 18.19], [3.84, 2.72, 18.19], [3.84, 1.36, 20.11], [5.76, 0.0, 20.11], [5.76, 4.07, 22.03], [3.84, 2.72, 22.03], [3.84, 1.36, 23.95], [5.76, 0.0, 23.95], [5.79, 4.07, 25.91], [3.85, 2.73, 25.89], [3.77, 1.29, 27.76], [5.73, 0.02, 27.76], [5.9, 4.88, 30.1], [3.48, 2.09, 29.93], [3.85, 2.22, 7.4], [5.77, 10.01, 7.4], [3.85, 6.79, 8.62], [5.77, 5.45, 8.62], [5.77, 9.51, 10.52], [3.85, 8.15, 10.52], [3.84, 6.79, 12.43], [5.76, 5.44, 12.43], [5.76, 9.5, 14.35], [3.84, 8.15, 14.35], [3.84, 6.79, 16.27], [5.76, 5.43, 16.27], [5.76, 9.5, 18.19], [3.84, 8.15, 18.19], [3.84, 6.79, 20.11], [5.76, 5.43, 20.11], [5.76, 9.5, 22.03], [3.84, 8.15, 22.03], [3.84, 6.79, 23.95], [5.76, 5.43, 23.95], [5.77, 9.5, 25.86], [3.82, 8.18, 25.82], [3.87, 6.68, 27.59], [5.82, 5.47, 27.81], [5.86, 9.38, 29.53], [4.05, 7.79, 29.58], [3.85, 7.65, 7.4], [5.77, 4.58, 7.4], [4.19, 3.54, 52.79], [1.68, 2.6, 52.78], [6.71, 1.76, 53.08], [0.37, 3.52, 50.87], [5.43, 2.66, 50.8], [5.53, 5.31, 50.73], [4.18, 3.55, 48.64], [1.63, 2.64, 48.66], [6.78, 1.71, 48.69], [0.35, 3.54, 46.56], [5.47, 2.64, 46.56], [5.5, 5.33, 46.55], [4.19, 3.54, 44.43], [1.63, 2.64, 44.43], [6.78, 1.71, 44.43], [0.35, 3.54, 42.31], [5.47, 2.64, 42.31], [5.5, 5.33, 42.3], [4.19, 3.54, 40.18], [1.63, 2.64, 40.18], [6.78, 1.71, 40.18], [0.35, 3.54, 38.06], [5.47, 2.64, 38.06], [5.5, 5.33, 38.05], [4.19, 3.53, 35.94], [1.64, 2.64, 35.92], [6.8, 1.72, 35.94], [0.37, 3.51, 33.78], [5.48, 2.64, 33.8], [5.52, 5.31, 33.87], [4.18, 3.66, 31.73], [1.58, 2.57, 31.63], [6.69, 1.61, 31.68], [6.75, 7.16, 52.79], [4.24, 6.22, 52.78], [1.59, 5.38, 53.08], [2.93, 7.14, 50.87], [0.31, 6.28, 50.8], [0.4, 8.93, 50.73], [6.74, 7.17, 48.64], [4.19, 6.26, 48.66], [1.66, 5.33, 48.69], [2.91, 7.16, 46.56], [0.35, 6.26, 46.56], [0.38, 8.95, 46.55], [6.75, 7.16, 44.43], [4.19, 6.26, 44.43], [1.66, 5.33, 44.43], [2.91, 7.16, 42.31], [0.35, 6.26, 42.31], [0.38, 8.95, 42.3], [6.75, 7.16, 40.18], [4.19, 6.26, 40.18], [1.66, 5.33, 40.18], [2.91, 7.16, 38.06], [0.35, 6.26, 38.06], [0.38, 8.95, 38.05], [6.76, 7.15, 35.95], [4.19, 6.26, 35.93], [1.68, 5.31, 35.95], [2.93, 7.13, 33.84], [0.36, 6.22, 33.84], [0.4, 8.9, 33.85], [6.79, 7.0, 31.73], [4.3, 6.33, 31.67], [1.68, 5.46, 31.64], [1.62, 10.78, 52.79], [6.8, 9.84, 52.78], [4.15, 9.0, 53.08], [5.49, 10.76, 50.87], [2.87, 9.9, 50.8], [2.96, 1.69, 50.73], [1.62, 10.79, 48.64], [6.75, 9.88, 48.66], [4.22, 8.95, 48.69], [5.47, 10.78, 46.56], [2.91, 9.88, 46.56], [2.94, 1.71, 46.55], [1.63, 10.78, 44.43], [6.75, 9.88, 44.43], [4.22, 8.95, 44.43], [5.47, 10.78, 42.31], [2.91, 9.88, 42.31], [2.94, 1.71, 42.3], [1.63, 10.78, 40.18], [6.75, 9.88, 40.18], [4.22, 8.95, 40.18], [5.47, 10.78, 38.06], [2.91, 9.88, 38.06], [2.94, 1.71, 38.05], [1.62, 10.79, 35.95], [6.75, 9.88, 35.94], [4.23, 8.95, 35.95], [5.52, 10.8, 33.87], [2.86, 9.92, 33.88], [2.95, 1.72, 33.8], [1.57, 10.78, 31.73], [6.81, 9.82, 31.74], [4.29, 8.99, 31.99]], "relaxed_positions_A": [[0.01, 1.35, 8.62], [1.93, 0.02, 8.62], [1.93, 4.08, 10.52], [0.01, 2.72, 10.52], [0.0, 1.36, 12.43], [1.92, 0.0, 12.43], [1.92, 4.07, 14.35], [0.0, 2.72, 14.35], [0.0, 1.36, 16.27], [1.92, 0.0, 16.27], [1.92, 4.07, 18.19], [0.0, 2.72, 18.19], [0.0, 1.36, 20.11], [1.92, 0.0, 20.11], [1.92, 4.07, 22.03], [0.0, 2.72, 22.03], [0.0, 1.36, 23.95], [1.92, 0.0, 23.95], [1.88, 4.07, 25.86], [7.67, 2.68, 25.88], [7.62, 1.45, 27.9], [1.83, 10.83, 27.74], [2.47, 3.69, 29.53], [7.7, 3.11, 29.68], [0.01, 2.22, 7.4], [1.93, 10.01, 7.4], [0.01, 6.79, 8.62], [1.93, 5.45, 8.62], [1.93, 9.51, 10.52], [0.01, 8.15, 10.52], [0.0, 6.79, 12.43], [1.92, 5.44, 12.43], [1.92, 9.5, 14.35], [0.0, 8.15, 14.35], [0.0, 6.79, 16.27], [1.92, 5.43, 16.27], [1.92, 9.5, 18.19], [0.0, 8.15, 18.19], [0.0, 6.79, 20.11], [1.92, 5.43, 20.11], [1.92, 9.5, 22.03], [0.0, 8.15, 22.03], [0.0, 6.79, 23.95], [1.92, 5.43, 23.95], [1.87, 9.5, 25.83], [-0.01, 8.13, 25.88], [0.02, 6.82, 27.86], [1.92, 5.32, 27.84], [2.26, 9.44, 29.58], [0.24, 8.27, 29.77], [0.01, 7.65, 7.4], [1.93, 4.58, 7.4], [3.85, 1.35, 8.62], [5.77, 0.02, 8.62], [5.77, 4.08, 10.52], [3.85, 2.72, 10.52], [3.84, 1.36, 12.43], [5.76, 0.0, 12.43], [5.76, 4.07, 14.35], [3.84, 2.72, 14.35], [3.84, 1.36, 16.27], [5.76, 0.0, 16.27], [5.76, 4.07, 18.19], [3.84, 2.72, 18.19], [3.84, 1.36, 20.11], [5.76, 0.0, 20.11], [5.76, 4.07, 22.03], [3.84, 2.72, 22.03], [3.84, 1.36, 23.95], [5.76, 0.0, 23.95], [5.78, 4.06, 25.89], [3.82, 2.74, 25.9], [3.67, 1.38, 27.84], [5.68, 0.12, 27.78], [5.95, 4.82, 30.05], [3.44, 1.58, 30.21], [3.85, 2.22, 7.4], [5.77, 10.01, 7.4], [3.85, 6.79, 8.62], [5.77, 5.45, 8.62], [5.77, 9.51, 10.52], [3.85, 8.15, 10.52], [3.84, 6.79, 12.43], [5.76, 5.44, 12.43], [5.76, 9.5, 14.35], [3.84, 8.15, 14.35], [3.84, 6.79, 16.27], [5.76, 5.43, 16.27], [5.76, 9.5, 18.19], [3.84, 8.15, 18.19], [3.84, 6.79, 20.11], [5.76, 5.43, 20.11], [5.76, 9.5, 22.03], [3.84, 8.15, 22.03], [3.84, 6.79, 23.95], [5.76, 5.43, 23.95], [5.76, 9.53, 25.89], [3.82, 8.18, 25.84], [3.84, 6.64, 27.6], [5.8, 5.43, 27.8], [5.83, 9.42, 29.48], [4.05, 7.82, 29.56], [3.85, 7.65, 7.4], [5.77, 4.58, 7.4], [4.23, 3.54, 52.78], [1.73, 2.6, 52.77], [6.75, 1.76, 53.07], [0.42, 3.52, 50.86], [5.48, 2.66, 50.79], [5.57, 5.31, 50.73], [4.22, 3.55, 48.64], [1.68, 2.64, 48.65], [6.83, 1.71, 48.69], [0.39, 3.54, 46.55], [5.51, 2.64, 46.55], [5.55, 5.33, 46.55], [4.23, 3.54, 44.43], [1.67, 2.64, 44.43], [6.83, 1.71, 44.42], [0.39, 3.54, 42.3], [5.51, 2.64, 42.3], [5.55, 5.33, 42.3], [4.23, 3.54, 40.18], [1.67, 2.64, 40.18], [6.83, 1.71, 40.17], [0.39, 3.54, 38.05], [5.51, 2.64, 38.05], [5.55, 5.33, 38.05], [4.23, 3.53, 35.92], [1.68, 2.63, 35.91], [6.83, 1.73, 35.93], [0.39, 3.53, 33.74], [5.51, 2.63, 33.79], [5.55, 5.31, 33.84], [4.22, 3.61, 31.62], [1.57, 2.67, 31.59], [6.69, 1.61, 31.62], [6.79, 7.16, 52.78], [4.29, 6.22, 52.77], [1.63, 5.38, 53.07], [2.98, 7.14, 50.86], [0.36, 6.28, 50.79], [0.45, 8.93, 50.73], [6.78, 7.17, 48.64], [4.24, 6.26, 48.65], [1.71, 5.33, 48.69], [2.95, 7.16, 46.55], [0.39, 6.26, 46.55], [0.43, 8.95, 46.55], [6.79, 7.16, 44.43], [4.23, 6.26, 44.43], [1.71, 5.33, 44.42], [2.95, 7.16, 42.3], [0.39, 6.26, 42.3], [0.43, 8.95, 42.3], [6.79, 7.16, 40.18], [4.23, 6.26, 40.18], [1.71, 5.33, 40.17], [2.95, 7.16, 38.05], [0.39, 6.26, 38.05], [0.43, 8.95, 38.05], [6.8, 7.16, 35.93], [4.23, 6.26, 35.93], [1.72, 5.31, 35.95], [2.97, 7.13, 33.8], [0.41, 6.22, 33.84], [0.44, 8.91, 33.8], [6.88, 6.91, 31.65], [4.38, 6.32, 31.64], [1.75, 5.49, 31.61], [1.67, 10.78, 52.78], [6.85, 9.84, 52.77], [4.19, 9.0, 53.07], [5.54, 10.77, 50.86], [2.92, 9.9, 50.79], [3.01, 1.69, 50.73], [1.66, 10.79, 48.64], [6.8, 9.88, 48.65], [4.27, 8.95, 48.69], [5.51, 10.78, 46.55], [2.95, 9.88, 46.55], [2.99, 1.71, 46.55], [1.67, 10.78, 44.43], [6.79, 9.88, 44.43], [4.27, 8.95, 44.42], [5.51, 10.78, 42.3], [2.95, 9.88, 42.3], [2.99, 1.71, 42.3], [1.67, 10.78, 40.18], [6.79, 9.88, 40.18], [4.27, 8.95, 40.17], [5.51, 10.78, 38.05], [2.95, 9.88, 38.05], [2.99, 1.71, 38.05], [1.67, 10.79, 35.92], [6.8, 9.89, 35.92], [4.28, 8.95, 35.94], [5.57, 10.82, 33.82], [2.95, 9.91, 33.82], [2.96, 1.75, 33.76], [1.66, 10.83, 31.69], [6.89, 9.83, 31.68], [4.42, 8.94, 31.95]], "largest_force_eV_per_A": 0.068}, "notes_on_the_results": {"warnings": ["Alone, the slab of Si has states deep in its gap, as a face that isn't fully reconstructed does. Its bare levels, the dipole and the work may therefore be far from a real surface's, and so may the line-up where the crystals hardly bond.", "The slab of TaRuSb carries a field, by which its levels are put 0.18 eV lower at the interface than in its middle. The values are less sure for that.", "Alone, the slab of TaRuSb has states deep in its gap, as a face that isn't fully reconstructed does. Its bare levels, the dipole and the work may therefore be far from a real surface's, and so may the line-up where the crystals hardly bond.", "The joined cell has next to no gap in r²SCAN, so the offsets depend on how the states there are filled.", "The joined cell has rearranged, moving an atom of Si in Si by 1.3 Å, and another search could end elsewhere."]}, "run_times": ["structure search with the learned potential PET-MAD and D3 (203 atoms): 448 s on 16 vCPUs (AMD EPYC).", "r²SCAN+rVV10 potentials and edges of a bulk crystal in our DFT code, 2 runs (2 to 3 atoms): 5 s each on 16 vCPUs (AMD EPYC, Intel Xeon).", "HSE06 band edges of a bulk crystal in our DFT code, 2 runs (2 to 3 atoms): 6 to 8 s each on 16 vCPUs (AMD EPYC, Intel Xeon).", "r²SCAN+rVV10 relaxation of a slab in our DFT code, 3 runs (99 to 203 atoms): 96 to 713 s each on 16 vCPUs (AMD EPYC).", "r²SCAN+rVV10 single point of a slab in our DFT code, 3 runs (99 to 203 atoms): 37 to 307 s each on 16 vCPUs (AMD EPYC)."]}